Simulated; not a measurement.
{"formula": "ZrP2O7", "space_group": "P2_1/c", "property": "Bader charges", "method": {"name": "r²SCAN, with Bader's analysis of the density", "program": "our DFT code", "known_error": "In our tests on over 100 crystals, our DFT code's and VASP's mean charges of an element differed by 0.01 e in the median, and by about 0.3 e at most, in perchlorates, where our DFT code's match a calculation with all the electrons."}, "notes": ["Sites are numbered by element in the order of the structure's list, and are given only where an element's atoms differ by 0.05 e or more.", "A Bader charge is not an oxidation state: in a salt it's usually smaller, and in an alloy it also counts how the atoms share the space.", "Our own script averages the atoms' charges, and gives any maximum of the density on a bond between two like atoms of a non-metal or metalloid to those atoms.", "The remaining notes are on the crystal's structure and ground state.", "The gap in r²SCAN is typically 20 to 30% too narrow, by our tests."], "structure": {"cell": {"a": 5.395, "b": 12.937, "c": 10.161, "beta": 122.13}, "sites": [["Zr", "4e", 0.0988, 0.1486, 0.3401], ["P", "4e", 0.3179, 0.6891, 0.5688], ["P", "4e", 0.4273, 0.0268, 0.6947], ["O", "4e", 0.1191, 0.6757, 0.3952], ["O", "4e", 0.1762, 0.7467, 0.1359], ["O", "4e", 0.1801, 0.5252, 0.1986], ["O", "4e", 0.3203, 0.1144, 0.5779], ["O", "4e", 0.36, 0.5751, 0.6367], ["O", "4e", 0.3852, 0.0502, 0.3259], ["O", "4e", 0.3831, 0.2297, 0.8848]], "relaxed_in": "r²SCAN", "starting_structure": "a guess, made by putting other elements into another crystal's structure, and relaxing or resizing it with learned potentials"}, "values": {"mean_charges_e": {"Zr": 2.85, "P": 3.92, "O": -1.53}, "charges_of_unlike_sites_e": {"O1": -1.51, "O2": -1.51, "O3": -1.52, "O4": -1.52, "O5": -1.6, "O6": -1.52, "O7": -1.51}, "mean_basin_volumes_Å3": {"Zr": 10.0, "P": 2.8, "O": 17.2}}, "ground_state": {"method": "r²SCAN", "program": "our DFT code", "energy_above_hull_meV_per_atom": 0, "magnetic_order": "none"}, "notes_on_the_results": {"notes": ["The basins leave out 9% of the cell, where the density is under 0.001 electrons per bohr³."]}, "run_times": {"this_property": ["Our DFT code, r²SCAN single point with Bader charges (40 atoms, 60 k-points): 32 s on 16 vCPUs (AMD EPYC)."]}}